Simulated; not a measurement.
{"formula": "NaBaNbS4", "space_group": "P2_1/c", "property": "orbital make-up of the electronic states", "method": {"name": "r²SCAN+rVV10, with Löwdin's projections of the states", "program": "our DFT code", "known_error": "In our tests on 61 crystals, our DFT code and VASP agreed within 0.05 eV on a centre and 1 point on a share nine times in ten, but another choice of orbitals often changes a share by 10 to 60% of itself, and typically moves a centre by 0.1 eV, or by 0.3 for an early metal's d and 0.7 for a metal's p."}, "notes": ["Our DFT code projects the states on free atoms' orbitals, made orthogonal by Löwdin's method, and our own script averages over energy, so counts and shares are approximate.", "A shell's centre is the mean energy of the middle 80% of its filled states, over all its element's atoms, and its marks are the means around their 10% and 90% points. Its count includes its share of the bonds, so a formally empty shell has one too.", "Energies are from the valence-band top, and states are counted down to −17 eV. A shell may have gaps between its marks, so its centre is a mean and needn't be a level. Weight in a distant band can pull a mark far out, and the centre too.", "The shares of the highest filled and the lowest empty state are means over any states that are degenerate with them. Those within 0.3 eV can differ, since a flatter band nearby can outweigh that state.", "The rest of the states lies in shells that aren't named, such as most elements' outer s, or in no orbital, as between the atoms. Most metals' empty p shells aren't projected on, so their neighbours' counts and shares take in part of that weight.", "The empty d shell of Ba is projected on for the shares, and not for the counts.", "The d shell of Ba is wide enough to take in part of the neighbours' states, so its weight in the filled states can be too high.", "These states are calculated without spin–orbit coupling, which would split Ba 5p.", "The remaining notes are on the crystal's structure and ground state.", "The gap in r²SCAN+rVV10 is typically 20 to 30% too narrow, by our tests."], "structure": {"cell": {"a": 6.696, "b": 9.437, "c": 12.456, "beta": 110.59}, "sites": [["Na", "4e", 0.2354, 0.1105, 0.4749], ["Ba", "4e", 0.3843, 0.622, 0.655], ["Nb", "4e", 0.1142, 0.6171, 0.3155], ["S", "4e", 0.1862, 0.0747, 0.9315], ["S", "4e", 0.2057, 0.5629, 0.1602], ["S", "4e", 0.2393, 0.1608, 0.2389], ["S", "4e", 0.3209, 0.6968, 0.9093]], "relaxed_in": "r²SCAN+rVV10", "starting_structure": "a guess, made by putting other elements into another crystal's structure, and relaxing or resizing it with learned potentials"}, "values": {"filled_shells": {"Ba 5p": {"electrons_per_atom": 6.0, "centre_eV": -11.63, "lower_mark_eV": -12.3, "upper_mark_eV": -10.7}, "Nb 4d": {"electrons_per_atom": 3.9, "centre_eV": null, "lower_mark_eV": null, "upper_mark_eV": -1.4}, "S 3p": {"electrons_per_atom": 4.8, "centre_eV": -1.55, "lower_mark_eV": -2.7, "upper_mark_eV": -0.3}}, "shares_within_0.3_eV_of_the_valence_band_top_percent": {"S 3p": 94, "Ba 5d": 2, "Nb 4d": 2, "the rest": 2}, "shares_within_0.3_eV_of_the_conduction_band_bottom_percent": {"Nb 4d": 59, "S 3p": 26, "Ba 5d": 6, "the rest": 10}, "shares_of_the_highest_filled_state_percent": {"S 3p": 96, "Ba 5d": 1, "Nb 4d": 1, "the rest": 2}, "shares_of_the_lowest_empty_state_percent": {"Nb 4d": 61, "S 3p": 20, "Ba 5d": 5, "the rest": 14}}, "ground_state": {"method": "r²SCAN+rVV10", "program": "our DFT code", "energy_above_hull_meV_per_atom": 0, "magnetic_order": "none"}, "notes_on_the_results": {"notes": ["Part of Nb 4d lies far down, among the s bands, which pull its lower mark down to −7.9 eV, and can pull its centre too, which comes out at −2.53 eV, so neither is given as a value.", "The highest energy at which Ba 5p holds most of the states is −11.59 eV, with no empty range between that and the next filled states."]}, "run_times": {"this_property": ["Our DFT code, r²SCAN+rVV10 single point with density of states, 2 runs (28 atoms, 36 k-points, 270-point k-mesh for the density of states): 2.7 to 3.1 min each on 16 vCPUs (Intel Xeon).", "Of these, the runs added for the analysis of the shells (methods run: r²SCAN+rVV10) used 50 vCPU-minutes.", "Of these, the runs added for the analysis of the band edges (methods run: r²SCAN+rVV10) used 43 vCPU-minutes.", "A calculation may also rest on runs that weren't added for it."]}}